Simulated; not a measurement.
{"reaction": "InCl3 + GeH2 → In(GeH2Cl)Cl2", "what": "Insertion in the gas: GeH2 inserts into the In–Cl bond.", "about": "One reaction of two uncharged molecules in the gas. The first is a precursor for atomic layer or chemical vapour deposition, a fragment of one or the product of its earlier exchanges, and the other a co-reactant, etchant, by-product or radical that it may meet. Such reactions run where doses overlap, and are only analogues of those on a surface. The reaction was listed by rule, so the same pair may react faster in another way, and its molecules may never have been made. Each is taken as a monomer, though some, such as BH3 and many of Al's, dimerise. Formulas show which atoms are joined, and no multiple bonds.", "method": {"program": "PySCF 2.15.1, in Gaussian basis sets with density fitting. Elements beyond Kr have scalar-relativistic core potentials, and lighter ones no relativity.", "search": "The learned potential OrbMol-v2 searched each molecule's shapes, conformers and spins. It sought the path from random guesses with the bonds half made, and by drawing the free molecules together, and followed each saddle down on both sides. Isomers of one complex are taken to interconvert freely.", "structures": "The lowest few forms of each molecule and the lowest path's saddles were relaxed in ωB97X-D3(BJ), in def2-TZVP with def2-SVP on C and H. So were that path's intermediates, and the reactants' complex and the deepest one where the potential binds them by over 34 kJ/mol, in one whole spin. That functional also gave the harmonic vibrations (by finite differences), the dipoles, the Mayer bond orders and the Hirshfeld charges, whose free atoms are spherical, spin-restricted Hartree–Fock ones.", "energies": "Single points on those structures in def2-TZVPD, with no counterpoise correction. ωB97M-V is the main method, and each molecule has the spin that is lowest in it. Open shells are unrestricted, and so is a singlet saddle, pair's complex or molecule with a partly filled d shell, where ωB97X-D3(BJ) finds that lower. Those states were tested for stability only in that functional, from which the others start. The d⁰ molecules of Cr, Ru and Os were tested too, unless a doubt says otherwise, but are taken as open shells only where all four functionals prefer that by 8 kJ/mol or more, since exact exchange favours it. Other singlet molecules are restricted and untested. r²SCAN has no exact exchange, and usually puts barriers too low. Spin–orbit coupling is left out, but for the levels of free O, OH and halogen atoms, which are from separate first-order PBE0 runs in our DFT code.", "CCSD(T)": "On restricted Hartree–Fock orbitals with a frozen core, in def2-TZVPP, plus MP2's change on going to def2-QZVPP. It isn't extrapolated to a complete basis. Transition metals' outer s and p shells, and the d shells of Ga to Br and In to I, are correlated in these valence bases with no counterpoise correction, which overbinds their saddles and complexes (by up to 26 kJ/mol, or 39%, in a few tests in MP2).", "thermal_terms": "Ideal gases at 1 bar, of rigid rotors with unscaled harmonic vibrations, each in one conformer. The entropy of modes under about 100 cm⁻¹ is damped by Grimme's formula. All the methods share these terms.", "rates": "Transition-state theory from the free reactants over each saddle, with Eckart's tunnelling. That is in series with their meeting, as hard spheres 5 Å across, and with the products' parting, by detailed balance with such a meeting (or for a single product, with its falling apart at kT/h). They're forward rates, in the limit of high pressure, with any complex in a steady state. An error of 10 kJ/mol changes one eightfold at 300 °C. The shared entropies' error can be tenfold too, and isn't in the spread."}, "known_errors": ["Against measurements on small molecules, ωB97M-V missed three of our five marks. Its reaction enthalpies are off by 7 kJ/mol on average (8%) in 27 cases with no transition metal, which passed, and by 20 (24%) in 14 with one, which missed. Its 16 rates of abstraction are off threefold on average, which passed. Its 12 other rates are off twentyfold, and their changes between like cases by 106%, which missed. The worst are its only two of transition metals: Ti(NMe2)4 with NH3 is ten million times too slow, for no known reason, and Fe(CO)4 with H2, which changes spin, 20,000 times too fast. Its 20 activation energies are off by 7 kJ/mol (42%), which missed. In that order CCSD(T), which lacks that Ti case, is off by 6%, 16%, elevenfold, eightfold and 21%. Four more cases have no calculated rate. Nearly all the rates are of silanes and germanes, and none is of Mo, W, Ru, Rh or Ir, nor of an exchange between centres, a silylation, an addition to an oxo or a transfer of O.", "In 47 random cases with a rate, most of them small, a separate search from other random starts gave one over ten times higher in 1 (2%), by 300,000 times, and over ten times lower in 2.", "DFT refines only the potential's lowest saddle for a stage, unless that fails. "], "molecules": {"InCl3": {"spin": "singlet", "reacting_bonds": ["In–Cl 2.28 Å, order 1.06"], "charges_e": ["In +0.67"], "dipole_D": 0.01, "symmetry_number": 6}, "GeH2": {"spin": "singlet", "dipole_D": 0.05, "symmetry_number": 2}, "In(GeH2Cl)Cl2": {"spin": "singlet", "reacting_bonds": ["In–Ge 2.55 Å, order 0.88", "Ge–Cl 2.16 Å, order 1.00"], "charges_e": ["In +0.52", "Ge +0.23"], "dipole_D": 3.38, "symmetry_number": 1}}, "the_parted_bond_in_the_product": "In–Cl 3.68 Å, order 0.06", "reaction_enthalpy_at_298_K_kJ_mol": {"ωB97M-V": -178.3, "PW6B95-D3(BJ)": -185.3, "PBE0-D3(BJ)": -199.5, "r²SCAN-D4": -201.6, "CCSD(T)": -184.6, "range": "23.3 kJ/mol, 12% of their mean size", "signs": "agree"}, "of_which_zero_point_kJ_mol": 14.6, "reaction_entropy_at_298_K_J_mol_K": -141.3, "ωB97M-V_reaction_free_energy_at_1_bar_kJ_mol": {"100 °C": -124.9, "200 °C": -109.8, "300 °C": -94.6, "400 °C": -79.6}, "paths": [{"whole_spin": "singlet", "tries": 64, "path": "The lowest found. A lower one may exist.", "stages": [{"no_barrier": "On the potential the free reactants can fall together into the product with no barrier. ωB97X-D3(BJ) single points at 26 places on that approach, from +0 to -221 kJ/mol over those molecules in their lowest spins, show none over 4 kJ/mol, though one between two of them wouldn't show, and that functional and basis tend to bind more than ωB97M-V does."}], "lowest_complexes_found": [{"what": "the reactants' complex", "enthalpy_over_the_free_reactants_at_298_K_kJ_mol": {"ωB97M-V": -118.4, "PW6B95-D3(BJ)": -126.1, "PBE0-D3(BJ)": -129.7, "r²SCAN-D4": -134.7, "range": "16.3 kJ/mol, 13% of their mean size", "signs": "agree"}, "entropy_at_298_K_J_mol_K": -141.9, "parting": ["In–Cl 2.47 Å, order 0.55"], "forming": ["In–Ge 2.96 Å, order 0.28", "Ge–Cl 2.44 Å, order 0.58"], "other_bonds_between_the_two": ["In–H 1.89 Å, order 0.43"], "charge_on_the_first_reactants_atoms_e": -0.07}]}], "rates": {"no_saddle": "The methods enter only by the reaction's free energy, so their agreement says nothing of the rate's error.", "°C": [100, 200, 300, 400], "log10_rate_constant_cm3_per_molecule_and_s": {"hard spheres": [-9.5, -9.5, -9.4, -9.4]}, "ωB97M-V_log10_chance_per_collision": [0.0, 0.0, 0.0, 0.0], "ωB97M-V_limited_at_300_°C_by": "the reactants' meeting, so this is only a ceiling, and the need to line up can make the real rate far lower"}, "doubts": ["A single product has to lose its energy in collisions, so at a reactor's low pressure the rate can be far lower, or the product may fall apart in another way."], "run_times": ["search over shapes, conformers and spins, with the learned potential OrbMol-v2, 3 runs (3 to 7 atoms): 9 to 17 s each on 4 vCPUs (AMD EPYC, Intel Xeon).", "ωB97X-D3(BJ) relaxations and vibrations, and single points in four functionals, in PySCF, 2 runs (4 to 7 atoms): 74 to 258 s each on 8 vCPUs (AMD EPYC).", "ωB97X-D3(BJ) relaxations and vibrations, and single points in four functionals, in PySCF (3 atoms): 19 s on 4 vCPUs (AMD EPYC).", "search for a reaction's path, with the learned potential OrbMol-v2 (7 atoms): 123 s on 16 vCPUs (AMD EPYC).", "ωB97X-D3(BJ) single points along a path, in PySCF (7 atoms): 179 s on 8 vCPUs (AMD EPYC).", "ωB97X-D3(BJ) relaxation of a complex, its vibrations, and single points in four functionals, in PySCF (7 atoms): 383 s on 8 vCPUs (AMD EPYC).", "CCSD(T) in a triple-zeta basis, and MP2 in that and a quadruple-zeta one, in PySCF (4 atoms): 120 s on 8 vCPUs (AMD EPYC).", "CCSD(T) in a triple-zeta basis, and MP2 in that and a quadruple-zeta one, in PySCF (3 atoms): 7 s on 4 vCPUs (AMD EPYC).", "CCSD(T) in a triple-zeta basis, and MP2 in that and a quadruple-zeta one, in PySCF (7 atoms): 451 s on 16 vCPUs (AMD EPYC)."]}